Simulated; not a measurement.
{"series": "Adsorption of the hydrides of group 15 on a free monolayer of h-BN", "what_changes": "the element", "about": "These values are gathered from the members' own records, and the series may have further members that aren't given here. A pair of members is compared in the methods that have both. The methods disagree on it if two put it in opposite orders, each by more than any stated margin, and it's otherwise too close to tell if one is within that margin. Signs are counted likewise. A percentage is null where the mean size is within the margin. Agreement between methods doesn't show that they're right.", "quantities": [{"quantity": "adsorption energy, in eV", "methods_and_checks": ["Plane-wave PAW DFT, with one adsorbate in a periodic slab's cell. A learned potential proposed the poses, r²SCAN+rVV10 relaxed the best, and the other functionals took its lowest structure, which they relaxed again on metals and left as it was elsewhere, so another form may be lower in them. Each value is for the lowest structure found in which the adsorbate stays whole, counted from the clean slab and the free adsorbate, and is negative for binding. A member that reacted in every start, or in effect in its lowest structure, is missing. Reactions weren't searched for and no barrier was calculated, so a member with no remark on a lower product may be only metastable too. Members can also differ in their cell, as each one's coverage shows, and unlike surfaces in their slab's thickness and in how fully they're ended."], "members": [{"member": "NH3", "note": "0.7 per nm²; no bond to the surface; its class is unchecked against measurements", "r²SCAN+rVV10": -0.15, "rev-vdW-DF2": -0.13, "RPBE-D3": -0.13, "HSE06-D3": -0.13, "ωB97M-V": -0.15}, {"member": "PH3", "note": "0.7 per nm²; no bond to the surface; its class is unchecked against measurements", "r²SCAN+rVV10": -0.19, "rev-vdW-DF2": -0.18, "RPBE-D3": -0.19, "HSE06-D3": -0.22, "ωB97M-V": -0.22}, {"member": "AsH3", "note": "0.7 per nm²; no bond to the surface; its class is unchecked against measurements", "r²SCAN+rVV10": -0.2, "rev-vdW-DF2": -0.19, "RPBE-D3": -0.21, "HSE06-D3": -0.25, "ωB97M-V": -0.23}], "agreement": {"margin": 0.05, "all methods": {"on_each_member's_sign": {"agree": 3, "disagree": 0}, "on_each_pair's_order": {"agree": 0, "disagree": 0, "too_close_to_tell": 3}}, "rev-vdW-DF2 against r²SCAN+rVV10": {"on_each_member's_sign": {"agree": 3, "disagree": 0}, "on_each_pair's_order": {"agree": 0, "disagree": 0, "too_close_to_tell": 3}, "mean_difference": 0.0133, "mean_absolute_difference_as_percent_of_the_mean_size": 7.4, "mean_absolute_difference_in_changes_between_members_as_percent_of_their_mean_size": null}, "RPBE-D3 against r²SCAN+rVV10": {"on_each_member's_sign": {"agree": 3, "disagree": 0}, "on_each_pair's_order": {"agree": 0, "disagree": 0, "too_close_to_tell": 3}, "mean_difference": 0.00333, "mean_absolute_difference_as_percent_of_the_mean_size": 5.6, "mean_absolute_difference_in_changes_between_members_as_percent_of_their_mean_size": null}, "HSE06-D3 against r²SCAN+rVV10": {"on_each_member's_sign": {"agree": 3, "disagree": 0}, "on_each_pair's_order": {"agree": 0, "disagree": 0, "too_close_to_tell": 3}, "mean_difference": -0.02, "mean_absolute_difference_as_percent_of_the_mean_size": 18.5, "mean_absolute_difference_in_changes_between_members_as_percent_of_their_mean_size": null}, "ωB97M-V against r²SCAN+rVV10": {"on_each_member's_sign": {"agree": 3, "disagree": 0}, "on_each_pair's_order": {"agree": 0, "disagree": 0, "too_close_to_tell": 3}, "mean_difference": -0.02, "mean_absolute_difference_as_percent_of_the_mean_size": 11.1, "mean_absolute_difference_in_changes_between_members_as_percent_of_their_mean_size": null}}}]}